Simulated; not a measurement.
{"reaction": "Hf(CH3)2Cp2 + HOSiH2OSiH2OH → Hf(OSiH2OSiH2OH)(CH3)2Cp + CpH", "site": "HOSiH2OSiH2OH stands for a pair of neighbouring silanols. The surface is silica.", "what": "Exchange. It breaks Hf–C and H–O, and makes Hf–O and H–C.", "abbreviations": {"CpH": "cyclopentadiene, C5H6", "Cp": "cyclopentadienyl, C5H5"}, "about": "In area-selective deposition, unwanted growth often starts at a few sites or flaws of the surface that should stay bare. This is one first reaction at such a site, of a precursor, a fragment of one, an inhibitor, a co-reactant or a by-product. The second reactant is a small molecule that stands for one site of a surface, and its other groups only cap the bonds that would go on into the solid. It's free in the gas, so it lacks the solid's stiffness, crowding and neighbouring sites, and a cap that bends round and binds can set a value or a trend. Each molecule is taken as a monomer, though some dimerise, as many of Al's do. The entropies and rates are those of two free molecules, so they don't give a chance of sticking to a surface. The reaction was listed by rule, so the same pair may react faster in another way, and its molecules may never have been made. A complex may be held by a cap, and needn't be the lowest. Formulas show which atoms were joined at the start, and no multiple bonds.", "method": {"program": "PySCF 2.15.1, in Gaussian basis sets with density fitting. Elements beyond Kr have scalar-relativistic core potentials, and lighter ones no relativity.", "search": "The learned potential OrbMol-v2 searched each molecule's shapes, conformers and spins. It sought the path from random guesses with the bonds half made, and by drawing the free molecules together, and followed each saddle down on both sides. Isomers of one complex are taken to interconvert freely.", "structures": "The lowest few forms of each molecule and the lowest path's saddles were relaxed in ωB97X-D3(BJ), in def2-TZVP with def2-SVP on C and H. So were that path's intermediates, and the reactants' complex and the deepest one where the potential binds them by over 34 kJ/mol, in one whole spin. That functional also gave the harmonic vibrations (by finite differences), the dipoles, the Mayer bond orders and the Hirshfeld charges, whose free atoms are spherical, spin-restricted Hartree–Fock ones.", "energies": "Single points on those structures in def2-TZVPD, with no counterpoise correction. ωB97M-V is the main method, and each molecule has the spin that is lowest in it. Open shells are unrestricted, and so is a singlet saddle, pair's complex or molecule with a partly filled d shell, where ωB97X-D3(BJ) finds that lower. Those states were tested for stability only in that functional, from which the others start. The d⁰ molecules of Cr, Ru and Os were tested too, unless a doubt says otherwise, but are taken as open shells only where all four functionals prefer that by 8 kJ/mol or more, since exact exchange favours it. Other singlet molecules are restricted and untested. r²SCAN has no exact exchange, and usually puts barriers too low. Spin–orbit coupling is left out, but for the levels of free O, OH and halogen atoms, which are from separate first-order PBE0 runs in our DFT code.", "thermal_terms": "Ideal gases at 1 bar, of rigid rotors with unscaled harmonic vibrations, each in one conformer. The entropy of modes under about 100 cm⁻¹ is damped by Grimme's formula. All the methods share these terms.", "rates": "Transition-state theory from the free reactants over each saddle, with Eckart's tunnelling. That is in series with their meeting, as hard spheres 5 Å across, and with the products' parting, by detailed balance with such a meeting (or for a single product, with its falling apart at kT/h). They're forward rates, in the limit of high pressure, with any complex in a steady state. An error of 10 kJ/mol changes one eightfold at 300 °C. The shared entropies' error can be tenfold too, and isn't in the spread."}, "known_errors": ["Against measurements on small molecules, ωB97M-V missed three of our five marks. Its reaction enthalpies are off by 7 kJ/mol on average (8%) in 27 cases with no transition metal, which passed, and by 20 (24%) in 14 with one, which missed. Its 16 rates of abstraction are off threefold on average, which passed. Its 12 other rates are off twentyfold, and their changes between like cases by 106%, which missed. The worst are its only two of transition metals: Ti(NMe2)4 with NH3 is ten million times too slow, for no known reason, and Fe(CO)4 with H2, which changes spin, 20,000 times too fast. Its 20 activation energies are off by 7 kJ/mol (42%), which missed. In that order CCSD(T), which lacks that Ti case, is off by 6%, 16%, elevenfold, eightfold and 21%. Four more cases have no calculated rate. Nearly all the rates are of silanes and germanes, and none is of Mo, W, Ru, Rh or Ir, nor of an exchange between centres, a silylation, an addition to an oxo or a transfer of O.", "In 47 random cases with a rate, most of them small, a separate search from other random starts gave one over ten times higher in 1 (2%), by 300,000 times, and over ten times lower in 2.", "DFT refines only the potential's lowest saddle for a stage, unless that fails. ", "No site's model was checked against a measurement on a surface. So a small difference between two sites may be chance."], "molecules": {"Hf(CH3)2Cp2": {"spin": "singlet", "reacting_bonds": ["Hf–C 2.50 Å, order 0.35; summed over that group's 5 donor atoms, 1.67"], "charges_e": ["Hf +0.53"], "dipole_D": 1.9, "symmetry_number": 2}, "HOSiH2OSiH2OH": {"spin": "singlet", "reacting_bonds": ["H–O 0.97 Å, order 0.93"], "dipole_D": 2.44, "symmetry_number": 1}, "Hf(OSiH2OSiH2OH)(CH3)2Cp": {"spin": "singlet", "reacting_bonds": ["Hf–O 2.00 Å, order 0.86"], "charges_e": ["Hf +0.65"], "dipole_D": 2.72, "symmetry_number": 1}, "CpH": {"spin": "singlet", "reacting_bonds": ["H–C 1.11 Å, order 0.92"], "dipole_D": 0.49, "symmetry_number": 2}}, "reaction_enthalpy_at_298_K_kJ_mol": {"ωB97M-V": -21.1, "PW6B95-D3(BJ)": -11.6, "PBE0-D3(BJ)": -14.0, "r²SCAN-D4": -24.7, "range": "13.1 kJ/mol, 73% of their mean size", "signs": "agree"}, "of_which_zero_point_kJ_mol": -4.4, "reaction_entropy_at_298_K_J_mol_K": -7.5, "ωB97M-V_reaction_free_energy_at_1_bar_kJ_mol": {"100 °C": -18.1, "200 °C": -17.1, "300 °C": -15.9, "400 °C": -14.7}, "paths": [{"whole_spin": "singlet", "tries": 224, "path": "The lowest found. A lower one may exist.", "stages": [{"saddle_between": "the reactants' complex and the products' complex, by descents in DFT", "imaginary_mode_cm-1": "1104i", "enthalpy_over_the_free_reactants_at_298_K_kJ_mol": {"ωB97M-V": 44.4, "PW6B95-D3(BJ)": 45.1, "PBE0-D3(BJ)": 32.9, "r²SCAN-D4": 23.2, "range": "21.9 kJ/mol, 60% of their mean size", "signs": "agree"}, "of_which_zero_point_kJ_mol": -10.6, "entropy_at_298_K_J_mol_K": -217.0, "parting": ["Hf–C 3.36 Å, order 0.14; summed over that group's 5 donor atoms, 0.26", "H–O 1.18 Å, order 0.40"], "forming": ["Hf–O 2.18 Å, order 0.52", "H–C 1.48 Å, order 0.46"], "other_bonds_between_the_two": ["Hf–O 2.34 Å, order 0.35", "C–H 1.89 Å, order 0.16"], "charge_on_the_first_reactants_atoms_e": -0.05, "structure_Å": "Hf 0.00 0.00 0.00; C -2.09 -0.41 0.70; H -2.38 0.24 1.54; H -2.24 -1.45 1.03; H -2.82 -0.22 -0.12; C -0.57 1.98 -0.88; H -1.51 1.93 -1.46; H -0.72 2.73 -0.09; H 0.21 2.36 -1.56; C 1.68 1.89 3.70; H 2.71 2.10 3.99; C 0.94 2.58 2.69; H 1.19 3.56 2.27; C -0.38 2.00 2.67; H -1.22 2.35 2.07; C -0.41 0.96 3.60; H -1.28 0.34 3.83; C 0.88 0.88 4.24; H 1.17 0.17 5.01; C -0.71 -1.64 -1.74; H -1.77 -1.88 -1.80; C 0.25 -2.31 -0.95; H 0.05 -3.16 -0.29; C 1.50 -1.67 -1.13; H 2.45 -1.97 -0.68; C 1.31 -0.60 -2.04; H 2.08 0.10 -2.37; C -0.05 -0.58 -2.42; H -0.52 0.14 -3.09; O 0.55 -1.19 1.94; H 0.27 -0.53 2.64; Si 2.00 -1.92 2.30; H 2.10 -2.11 3.76; H 2.00 -3.21 1.58; O 3.24 -1.01 1.76; Si 3.32 0.42 0.96; H 4.10 1.39 1.75; H 3.93 0.18 -0.36; O 1.79 1.00 0.74; H 1.44 1.72 1.59"}], "lowest_complexes_found": [{"what": "the products' complex", "enthalpy_over_the_free_reactants_at_298_K_kJ_mol": {"ωB97M-V": -53.1, "PW6B95-D3(BJ)": -46.7, "PBE0-D3(BJ)": -45.7, "r²SCAN-D4": -53.2, "range": "7.5 kJ/mol, 15% of their mean size", "signs": "agree"}, "entropy_at_298_K_J_mol_K": -189.8, "parting": ["Hf–C 4.15 Å, order 0.03", "H–O 2.72 Å, order 0.00"], "forming": ["Hf–O 2.00 Å, order 0.86", "H–C 1.10 Å, order 0.90"], "other_bonds_between_the_two": ["Hf–O 2.47 Å, order 0.26"], "charge_on_the_first_reactants_atoms_e": 0.19}, {"what": "the reactants' complex", "enthalpy_over_the_free_reactants_at_298_K_kJ_mol": {"ωB97M-V": -30.6, "PW6B95-D3(BJ)": -32.1, "PBE0-D3(BJ)": -31.7, "r²SCAN-D4": -27.8, "range": "4.3 kJ/mol, 14% of their mean size", "signs": "agree"}, "entropy_at_298_K_J_mol_K": -179.5, "parting": ["Hf–C 2.49 Å, order 0.36; summed over that group's 5 donor atoms, 1.72", "H–O 0.96 Å, order 0.93"], "forming": ["Hf–O 4.52 Å, order 0.00", "H–C 3.71 Å, order 0.00"], "charge_on_the_first_reactants_atoms_e": 0.02}]}], "rates": {"°C": [100, 200, 300, 400], "log10_rate_constant_cm3_per_molecule_and_s": {"ωB97M-V": [-23.6, -22.3, -21.4, -20.7], "PW6B95-D3(BJ)": [-23.7, -22.4, -21.5, -20.8], "PBE0-D3(BJ)": [-22.0, -21.0, -20.4, -19.8], "r²SCAN-D4": [-20.7, -20.0, -19.5, -19.1], "range": [3.0, 2.4, 2.0, 1.7]}, "ωB97M-V_log10_chance_per_collision": [-14.0, -12.7, -11.9, -11.2], "ωB97M-V_limited_at_300_°C_by": "a saddle", "ωB97M-V_tunnelling_factor_at_the_highest_saddle": [2.4, 1.7, 1.4, 1.3]}, "doubts": ["Some of these results are doubtful; see the notes after them."], "notes_on_the_results": {"doubts": ["In the product the new group has bent back and binds the metal again (Hf–O 2.49 Å, order 0.23), which lowers its enthalpy and entropy. A surface may not allow that, unless it's by a neighbouring group of the site itself.", "The proton passes straight from the first OH. ", "The highest saddle is also held by another of the model's groups (Hf–O 2.34 Å, order 0.35; C–H 1.89 Å, order 0.16). Unless that is a neighbouring group of the site itself, a surface may not offer it, so the saddle may lie too low.", "On the potential the singlet saddle's descent towards the reactants stops in a strained form, about 45 kJ/mol over them. The way between the two wasn't sought, so the barrier may be higher."]}, "run_times": ["search over shapes, conformers and spins, with the learned potential OrbMol-v2, 2 runs (29 atoms): 193 to 235 s each on 16 vCPUs (AMD EPYC).", "ωB97X-D3(BJ) relaxations and vibrations, and single points in four functionals, in PySCF, 2 runs (11 to 29 atoms): 267 to 4,411 s each on 8 vCPUs (AMD EPYC).", "search over shapes, conformers and spins, with the learned potential OrbMol-v2, 2 runs (11 atoms): 20 to 36 s each on 4 vCPUs (AMD EPYC, Intel Xeon).", "ωB97X-D3(BJ) relaxations and vibrations, and single points in four functionals, in PySCF (29 atoms): 5,577 s on 16 vCPUs (AMD EPYC).", "ωB97X-D3(BJ) relaxations and vibrations, and single points in four functionals, in PySCF (11 atoms): 154 s on 4 vCPUs (AMD EPYC).", "search for a reaction's path, with the learned potential OrbMol-v2, 2 runs (40 atoms): 2,110 to 3,060 s each on 16 vCPUs (Intel Xeon).", "ωB97X-D3(BJ) saddle search and vibrations, and single points in four functionals, in PySCF (40 atoms): 9,006 s on 32 vCPUs (AMD EPYC).", "ωB97X-D3(BJ) descents from a saddle, in PySCF (40 atoms): 8,925 s on 32 vCPUs (AMD EPYC).", "ωB97X-D3(BJ) relaxation of a complex, its vibrations, and single points in four functionals, in PySCF, 2 runs (40 atoms): 7,550 to 9,526 s each on 32 vCPUs (AMD EPYC)."]}